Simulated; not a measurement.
{"property": "migration barrier, by several methods", "host": "InGaAs2", "host_structure": "ordered zinc-blende", "defect": "interstitial Zr", "charge": 2, "unpaired_electrons": 0, "definition": "The highest point of the lowest path that was found on which the guest can travel without end in at least one direction, counted from the defect's lowest form (a form is a relaxed local minimum), at a fixed charge and spin. As for diffusion in equilibrium, the path needn't pass through that form, though a guest that starts there has to get out of it first. The guest may take a host atom's site while that atom stays beside it (within 3.3 Å for the lowest form, unless the path has a lower one, and about 4.7 Å on the way, or 0.3 Å more in the larger cell). It leaves out the energy to form the defect, and any trapping at others. That path is r²SCAN's, for travel within the (0 0 1) plane. A rough first look in r²SCAN tried the charges +2, +1 and 0. This one was taken as the lowest of those over part of the gap. It needn't be the stable one at a given Fermi level.", "in_every_method": "The structures are r²SCAN's, in fixed supercells on the host's r²SCAN lattice, and the other methods' values are at those. A method shares the doubts of those that it builds on. There is no zero-point, thermal or spin–orbit term, and the two functionals have no added dispersion term. The values are for supercells with no spin polarisation, and a state with opposite moments on two parts of the defect can be lower. A charged cell has a uniform background, and no correction, which would nearly cancel in a barrier.", "check_against_measurements": "The measured barriers were of guests and vacancies, mostly in silicon, all under 2.1 eV, and none of a halogen. RPA+ and CCSD(T) came no nearer than r²SCAN. The search can miss a lower form or path, which no later method would mend, and a measured barrier can include trapping or be along a harder direction.", "methods": [{"method": "r²SCAN", "program": "dft", "how": "Plane-wave PAW DFT, on the host's r²SCAN lattice, with the supercell fixed and all atoms free. Forms were relaxed from many starts and joined by climbing-image elastic bands, in r²SCAN at 420 eV, in 64 sites with 2×2×2 k-points. The search then went on from its low forms and hops in 144 sites with one mean-value k-point. In all it took 232 relaxations and 132 bands in r²SCAN. r²SCAN's barrier is from single points on the deciding structures, at 520 eV with 2×2×2 k-points. Those runs were made earlier, and aren't among the times below.", "known_error": "It missed 20 measured barriers in covalent semiconductors by 0.11 eV on average (at worst 0.75 too low).", "barrier_eV": 1.07}, {"method": "HSE06", "program": "dft", "how": "r²SCAN's value, plus the change from r²SCAN to HSE06 in self-consistent single points, in 64 sites at 520 eV with 2×2×2 k-points.", "known_error": "It missed 20 measured barriers in covalent semiconductors by 0.14 eV on average (at worst 0.76 too low).", "barrier_eV": 1.15}, {"method": "RPA+ on r²SCAN's orbitals", "program": "dft", "how": "r²SCAN's value, plus the change from r²SCAN to exact exchange with random-phase correlation and a local short-range correction, evaluated once on r²SCAN's orbitals. That is for the whole cell of 64 sites at 500 eV, without the cores' correlation, at the one k-point (½, ½, 0).", "known_error": "It missed 19 measured barriers in covalent semiconductors by 0.11 eV on average (at worst 0.78 too low). Another k-point moved its change by up to 0.24 eV in a test with a small gap, and by 0.03 or less in four others.", "barrier_eV": 1.06, "each_run_with_its_scf": ["37.4 minutes on 32 vCPUs, with 27 GiB", "40.1 minutes on 32 vCPUs, with 27 GiB"]}, {"method": "RPA+ on HSE06's orbitals", "program": "dft", "how": "HSE06's value, plus the change from HSE06 to exact exchange with random-phase correlation and a local short-range correction, evaluated once on HSE06's orbitals. That is for the whole cell of 64 sites at 500 eV, without the cores' correlation, at the one k-point (½, ½, 0).", "known_error": "It missed 20 measured barriers in covalent semiconductors by 0.11 eV on average (at worst 0.77 too low). Other k-points moved its change by up to 0.05 eV in five hops in Si and Ge.", "doubts": ["Some of these results are doubtful; see the notes after them."], "barrier_eV": 1.07, "each_run_with_its_scf": ["57.6 minutes on 60 vCPUs, with 49 GiB", "68.5 minutes on 60 vCPUs, with 49 GiB"], "notes_on_the_results": {"doubts": ["The program warned of gap_may_close, as given below."]}}, {"method": "CCSD(T) embedded in RPA+", "program": "dft", "how": "The value in RPA+ on HSE06's orbitals, plus the change when coupled cluster with singles, doubles and perturbative triples replaces it for a region around the defect, in the same cell and at the same k-point. It keeps about 8 to 11 virtual natural orbitals for each occupied one, with an MP2 correction for more. The rest of the crystal stays in RPA+.", "known_error": "It missed 20 measured barriers in covalent semiconductors by 0.11 eV on average (at worst 0.73 too low). A larger region or more virtual orbitals moved it by up to 0.03 eV in five simple closed-shell hops.", "why_null": "It wasn't run, since a region of whole shells, with all the nearest neighbours of the atoms that change, would have over about 48 occupied orbitals, the limit that was set for these machines' memory.", "barrier_eV": null}], "warnings_in_those_runs": {"gap_may_close": "In an SCF for embedding: The band gap may be spurious or overestimated because this calculation uses exact exchange with too few k-points."}, "structures": {"about": "r²SCAN's places in the smaller cell, in Å, of the atoms near the change, at the minimum and then at the saddle, where like atoms are paired by nearness. The saddle needn't lie beside the minimum, so the arrows needn't show a single hop, and an atom's periodic image may be nearer to the guest than the place that is shown.", "unit_cell_ang": [[4.153, 0.0, 0.0], [0.0, 4.153, 0.0], [0.0, 0.0, 5.924]], "supercell_ang": [[0.0, 0.0, 11.847], [8.305, 8.305, 5.924], [-8.305, 8.305, -5.924]], "atoms": ["Zr 0.00 0.00 0.00 → 0.64 -1.53 0.65", "Ga 1.87 -1.86 -0.01 → 2.22 -0.12 -1.03", "As 3.92 -1.84 -1.37 → 3.98 -1.85 -1.36", "As 1.82 -3.91 1.35 → 1.78 -3.83 1.32", "As -0.69 -1.87 -1.67 → -0.60 -1.86 -1.60", "As 1.85 0.69 1.68 → 1.82 0.62 1.63", "As -0.24 2.31 -1.36 → -0.30 2.37 -1.36", "As -2.32 0.23 1.35 → -2.26 0.21 1.31", "As 3.87 2.35 -1.37 → 3.76 2.20 -1.35", "In 3.84 0.25 -2.93 → 4.06 0.15 -3.17", "Ga 1.90 2.58 0.09 → 1.70 2.59 0.11", "Ga -2.59 -1.91 -0.10 → -2.54 -1.88 -0.07", "In -0.41 0.28 -3.21 → -0.37 0.33 -3.02", "In -0.30 0.40 3.21 → -0.35 0.39 3.16"]}, "run_times": ["r²SCAN single point, in the DFT code, 2 runs (65 atoms): 35 to 36 s each on 16 vCPUs (AMD EPYC).", "HSE06 single point, in the DFT code, 2 runs (65 atoms): 237 to 247 s each on 16 vCPUs (AMD EPYC).", "RPA+ single point on r²SCAN's orbitals, in the DFT code, 2 runs (65 atoms): 2,247 to 2,407 s each on 32 vCPUs (AMD EPYC).", "RPA+ single point on HSE06's orbitals, in the DFT code, with no result, 2 runs (65 atoms): 1,263 to 1,277 s each on 32 vCPUs (AMD EPYC).", "RPA+ single point on HSE06's orbitals, in the DFT code, 2 runs (65 atoms): 3,457 to 4,112 s each on 60 vCPUs (Intel Xeon)."]}